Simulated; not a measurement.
{"property": "how strain changes a point defect's energies", "host": "orthorhombic Si2N2O", "formula": "Si2N2O", "defect": "F on a site of O paired with P on a site of Si", "symbol": "F_O–P_Si", "method": "Plane-wave PAW DFT, in a supercell of 160 sites with one k-point away from Γ, Gaussian smearing of 0.01 eV and no symmetry, at 0 K and without vibrations, dispersion or spin–orbit coupling. Each charge starts from its own lowest site, structure and spin, which a search of many sites, rebonded shapes and random moves had found in r²SCAN and HSE06, without strain and with an older build. HSE06 relaxed the atoms to 0.005 eV/Å without strain, and to 0.01 at each strain of the series. DD-r²SCAN and r²SCAN each moved the atoms again, without strain. Each method has its own lattice and elastic constants, and its cutoff's middle is 510 eV in HSE06, 570 eV in DD-r²SCAN and 570 eV in r²SCAN. DD-r²SCAN is a dielectric-dependent global hybrid on r²SCAN, whose 31.1% of exact exchange is the inverse of r²SCAN's optical permittivity. Each relaxed cell was searched for lower electronic states, with an open shell's net spin held. A strained one starts from the unstrained structure and magnetic order, so another form may come lower under strain. Dipoles come from the stress less the perfect supercell's, averaged over the defect's own symmetry. Charged formation energies have Kumagai and Oba's correction, with r²SCAN's static permittivity and its slope in the strain. Their dipoles take the band edge's own slope, in place of the program's estimated offset.", "known_error": "Against measurements, and as a share of their mean size, HSE06 missed the volumes of 12 dopants in Si, Ge, GaAs and diamond by 20% on average, the pressure shifts of 16 levels in Si, Ge, GaAs and InP by 19%, and the traceless dipoles of 6 defects in Si and diamond by 26%, with every clear sign right. Most of those levels' shifts are largely the band's own. No other host was checked, and so no oxide or nitride.", "definitions": "Strain and stress are positive in tension. The conventional cell's a lies along x and its b in the plane of x and y, and tensors are listed as xx, yy, zz, yz, xz and xy. The elastic dipole is minus the formation energy's slope in the strain, with the atoms' chemical potentials fixed. The relaxation volume is that energy's slope in the pressure, where 1 Å³ is 6.24 meV/GPa. It's the crystal's change of volume at a fixed number of sites. An atom's listed neighbours are only its nearest, and may leave out bonds that are over about a tenth longer. A charged defect's values depend on where its electrons go, and have the Fermi level tied to the valence band's top unless they name the conduction band. Where a strain splits either edge, dipoles and slopes take its mean, while the series takes the highest valence state and the lowest conduction one. Under biaxial strain the crystal is a film on the named plane with a free face, and under uniaxial stress a bar along the named direction with free sides, both by linear elasticity. The values hold only for the printed form and its copies under the host's symmetry. Any form on an unlike site or along an unlike bond wasn't strained, though it can lie close in energy and have slopes of the other sign.", "notes": ["By the search it can also take the charge -4 and +2, at which it wasn't strained.", "All the methods share a supercell and k-point that needn't have the host's symmetry. Where an unpaired electron has nearly equal orbitals to choose from, that can pick one or turn the dipole."], "host_crystal": {"space_group": "Cmc2_1", "a_b_c_Å": {"HSE06": [8.887, 5.506, 4.857], "DD-r²SCAN": [8.832, 5.474, 4.829], "r²SCAN": [8.885, 5.501, 4.856]}, "volume_per_atom_Å3": {"HSE06": 11.88, "DD-r²SCAN": 11.67, "r²SCAN": 11.87}, "bulk_modulus_GPa": {"HSE06": 143, "DD-r²SCAN": 147, "r²SCAN": 134}, "elastic_constants_in_HSE06_GPa": {"C11": 337, "C12": 91, "C13": 59, "C22": 260, "C23": 39, "C33": 337, "C44": 143, "C55": 64, "C66": 80}, "band_gap_eV": {"HSE06": 6.59, "DD-r²SCAN": 8.2, "r²SCAN": 5.63}, "gap_under_pressure_meV_per_GPa": {"HSE06": 57.8, "DD-r²SCAN": 63.2, "r²SCAN": 66.4}, "dipole_to_add_per_unit_charge_for_the_conduction_band_in_HSE06_eV": [11.1, 5.8, 9.1, 0.0, 0.0, 0.0]}, "states": [{"charge": 1, "net_spin_μB": 1, "structure_in_HSE06": {"point_group_within_0.04_Å": "1", "in_words": "One P lies between the sites, with 3 N at 1.64 to 1.65 Å. One F has 1 Si at 1.59 Å, and lies 0.15 Å from a site of O, which in the perfect crystal has 2 neighbours at a mean 1.62 Å. A site of Si, which in the perfect crystal has 4 neighbours at a mean 1.70 Å, is empty, with 3 N at 1.69 to 1.75 Å and 1 F at 1.77 Å from its middle. The largest moments, in μB, are 0.49 on P, 0.12 on N, 0.12 on N and 0.10 on N.", "nearest_atoms_Å": ["F 1.51 0.30 -0.20", "P -1.30 -0.22 0.12", "Si 3.04 -0.04 0.06", "N -1.17 1.19 -0.70", "N -0.75 -1.53 -0.68", "N -0.73 -0.19 1.67"]}, "Bader_charges_and_volumes_in_HSE06": "P +2.76 e and 9.6 Å³; F -0.89 e and 16.1 Å³; the perfect host's N -2.39 e and 17.4 Å³; the perfect host's O -1.69 e and 17.7 Å³; the perfect host's Si +3.24 e and 3.0 Å³", "elastic_dipole_eV": {"HSE06": [3.2, 5.1, -0.3, 0.5, -0.1, 1.6], "DD-r²SCAN": [2.4, 5.3, -0.4, 0.6, -0.2, 1.5], "r²SCAN": [2.5, 4.9, -0.5, 0.6, -0.2, 1.6]}, "relaxation_volume_Å3": {"HSE06": 3.1, "DD-r²SCAN": 2.9, "r²SCAN": 3.1}, "relaxation_volume_with_the_Fermi_level_at_the_conduction_band_Å3": {"HSE06": 12.4, "DD-r²SCAN": 13.1, "r²SCAN": 13.7}, "slopes_of_the_formation_energy": {"meV_per_%_of_biaxial_strain": {"(0 0 1)": {"HSE06": -84, "DD-r²SCAN": -78, "r²SCAN": -74}}, "meV_per_%_of_strain_under_uniaxial_stress": {"[1 0 0]": {"HSE06": -15, "DD-r²SCAN": -7, "r²SCAN": -10}}}}, {"charge": 0, "net_spin_μB": 0, "structure_in_HSE06": {"point_group_within_0.1_Å": "1", "in_words": "One P lies between the sites, with 3 N at 1.73 to 1.75 Å. One F has 1 Si at 1.58 Å, and lies 0.16 Å from a site of O, which in the perfect crystal has 2 neighbours at a mean 1.62 Å. A site of Si, which in the perfect crystal has 4 neighbours at a mean 1.70 Å, is empty, with 3 N at 1.69 to 1.75 Å and 1 F at 1.78 Å from its middle.", "nearest_atoms_Å": ["F 1.62 0.32 -0.21", "P -1.52 -0.24 0.13", "Si 3.14 -0.03 0.06", "N -0.66 -0.18 1.65", "N -1.05 1.19 -0.71", "N -0.69 -1.52 -0.68"]}, "Bader_charges_and_volumes_in_HSE06": "P +2.10 e and 12.7 Å³; F -0.88 e and 16.4 Å³", "elastic_dipole_eV": {"HSE06": [7.8, 9.5, 4.0, 1.1, -0.5, 2.0], "DD-r²SCAN": [7.8, 10.6, 4.5, 1.3, -0.6, 2.0], "r²SCAN": [7.7, 10.4, 4.5, 1.2, -0.6, 2.0]}, "relaxation_volume_Å3": {"HSE06": 8.1, "DD-r²SCAN": 8.6, "r²SCAN": 9.4}, "slopes_of_the_formation_energy": {"meV_per_%_of_biaxial_strain": {"(0 0 1)": {"HSE06": -162, "DD-r²SCAN": -172, "r²SCAN": -170}}, "meV_per_%_of_strain_under_uniaxial_stress": {"[1 0 0]": {"HSE06": -42, "DD-r²SCAN": -38, "r²SCAN": -40}}}}, {"charge": -2, "net_spin_μB": 0, "structure_in_HSE06": {"point_group_within_0.1_Å": "1", "in_words": "One F has 1 Si at 1.57 Å, and lies 0.20 Å from a site of O, which in the perfect crystal has 2 neighbours at a mean 1.62 Å. One P lies between the sites, with 2 N at 1.77 to 1.80 Å and 1 Si at 2.25 Å. A site of Si, which in the perfect crystal has 4 neighbours at a mean 1.70 Å, is empty, with 3 N at 1.77 to 1.90 Å and 1 F at 1.81 Å from its middle. The host's other largest moves are O by 0.47 Å.", "nearest_atoms_Å": ["F 1.77 0.34 -0.03", "P -1.79 -0.25 -0.29", "Si 3.26 -0.04 0.30", "N -0.96 1.30 -0.51", "N -0.54 -1.53 -0.48", "N -0.20 -0.15 2.18", "Si -1.38 0.97 -2.14", "O -2.91 0.98 -2.76"]}, "Bader_charges_and_volumes_in_HSE06": "F -0.88 e and 16.6 Å³; P +0.69 e and 18.9 Å³", "elastic_dipole_eV": {"HSE06": [17.0, 13.5, 20.3, -1.0, 1.4, -2.0], "DD-r²SCAN": [17.8, 14.7, 21.2, -1.2, 1.6, -2.2], "r²SCAN": [17.2, 15.2, 21.1, -0.9, 1.5, -2.0]}, "relaxation_volume_Å3": {"HSE06": 18.6, "DD-r²SCAN": 19.2, "r²SCAN": 21.1}, "relaxation_volume_with_the_Fermi_level_at_the_conduction_band_Å3": {"HSE06": 0.1, "DD-r²SCAN": -1.0, "r²SCAN": -0.2}, "slopes_of_the_formation_energy": {"meV_per_%_of_biaxial_strain": {"(0 0 1)": {"HSE06": -246, "DD-r²SCAN": -268, "r²SCAN": -273}}, "meV_per_%_of_strain_under_uniaxial_stress": {"[1 0 0]": {"HSE06": -97, "DD-r²SCAN": -102, "r²SCAN": -99}}}}], "levels": [{"transition": "(+1/0)", "above_the_valence_band_eV": {"HSE06": 2.22, "DD-r²SCAN": 3.25, "r²SCAN": 1.66}, "growth_of_its_distance_from_the_valence_band_meV_per_GPa": {"HSE06": 31, "DD-r²SCAN": 35, "r²SCAN": 40}, "growth_of_its_distance_from_the_conduction_band_meV_per_GPa": {"HSE06": 27, "DD-r²SCAN": 28, "r²SCAN": 27}}, {"transition": "(0/-2)", "above_the_valence_band_eV": {"HSE06": 5.24, "DD-r²SCAN": 6.25, "r²SCAN": 4.53}, "growth_of_its_distance_from_the_valence_band_meV_per_GPa": {"HSE06": 33, "DD-r²SCAN": 33, "r²SCAN": 37}, "growth_of_its_distance_from_the_conduction_band_meV_per_GPa": {"HSE06": 25, "DD-r²SCAN": 30, "r²SCAN": 30}}], "agreement_of_the_methods": "Each of the defect's volumes and slopes has 3 methods. Of the 15 that aren't close to zero, they differ on the sign of 1 (the volume of the charge -2 at the conduction band), and their range is a median 10% of the largest size. They agree on the order of the charges' volumes.", "series_in_HSE06": {"hydrostatic_pressure": {"volume_change_%": [-1.5, 0.0, 1.5], "pressure_GPa": [2.08, 0.0, -2.21], "band_gap_eV": [6.716, 6.587, 6.467], "charge_+1": {"change_in_formation_energy_meV": [36, 0, -48], "the_same_at_the_conduction_band_meV": [165, 0, -168], "mean_distance_from_P_to_its_3_nearest_N_Å": [1.634, 1.639, 1.643], "mean_distance_from_F_to_its_1_nearest_Si_Å": [1.593, 1.594, 1.595]}, "charge_0": {"change_in_formation_energy_meV": [112, 0, -106], "mean_distance_from_P_to_its_3_nearest_N_Å": [1.73, 1.736, 1.742], "mean_distance_from_F_to_its_1_nearest_Si_Å": [1.581, 1.583, 1.584]}, "charge_-2": {"change_in_formation_energy_meV": [255, 0, -242], "mean_distance_from_F_to_its_1_nearest_Si_Å": [1.572, 1.573, 1.575], "mean_distance_from_P_to_its_2_nearest_N_Å": [1.784, 1.788, 1.792]}, "(+1/0)_above_the_valence_band_eV": [2.298, 2.223, 2.164], "(0/-2)_above_the_valence_band_eV": [5.31, 5.239, 5.171]}, "biaxial_strain_on_(0 0 1)": {"strain_%": [-2.0, -1.0, 0.0, 1.0, 2.0], "stress_GPa": [-6.86, -3.59, 0.0, 3.87, 7.85], "volume_change_per_unit_strain": 1.71, "band_gap_eV": [6.892, 6.735, 6.587, 6.447, 6.306], "rise_of_the_valence_top_beyond_its_mean_slope_meV": [-27, -7, 0, -6, -22], "charge_+1": {"change_in_formation_energy_meV": [95, 65, 0, -103, -239], "the_same_at_the_conduction_band_meV": [400, 213, 0, -243, -521], "mean_distance_from_P_to_its_3_nearest_N_Å": [1.635, 1.636, 1.639, 1.642, 1.646], "mean_distance_from_F_to_its_1_nearest_Si_Å": [1.59, 1.592, 1.594, 1.596, 1.597]}, "charge_0": {"change_in_formation_energy_meV": [319, 161, 0, -165, -339], "mean_distance_from_P_to_its_3_nearest_N_Å": [1.73, 1.732, 1.736, 1.74, 1.746], "mean_distance_from_F_to_its_1_nearest_Si_Å": [1.577, 1.58, 1.583, 1.585, 1.587]}, "charge_-2": {"change_in_formation_energy_meV": [529, 253, 0, -241, -490], "mean_distance_from_F_to_its_1_nearest_Si_Å": [1.568, 1.571, 1.573, 1.576, 1.578], "mean_distance_from_P_to_its_2_nearest_N_Å": [1.778, 1.782, 1.788, 1.795, 1.803]}, "(+1/0)_above_the_valence_band_eV": [2.446, 2.318, 2.223, 2.16, 2.123], "(0/-2)_above_the_valence_band_eV": [5.344, 5.284, 5.239, 5.201, 5.163]}, "uniaxial_stress_along_[1 0 0]": {"strain_%": [-1.0, 0.0, 1.0], "stress_GPa": [-2.97, 0.0, 3.0], "volume_change_per_unit_strain": 0.53, "band_gap_eV": [6.659, 6.587, 6.501], "charge_+1": {"change_in_formation_energy_meV": [11, 0, -22], "the_same_at_the_conduction_band_meV": [82, 0, -109], "mean_distance_from_P_to_its_3_nearest_N_Å": [1.64, 1.639, 1.637], "mean_distance_from_F_to_its_1_nearest_Si_Å": [1.593, 1.594, 1.595]}, "charge_0": {"change_in_formation_energy_meV": [36, 0, -48], "mean_distance_from_P_to_its_3_nearest_N_Å": [1.738, 1.736, 1.734], "mean_distance_from_F_to_its_1_nearest_Si_Å": [1.581, 1.583, 1.584]}, "charge_-2": {"change_in_formation_energy_meV": [85, 0, -104], "mean_distance_from_F_to_its_1_nearest_Si_Å": [1.572, 1.573, 1.575], "mean_distance_from_P_to_its_2_nearest_N_Å": [1.79, 1.788, 1.785]}, "(+1/0)_above_the_valence_band_eV": [2.248, 2.223, 2.197], "(0/-2)_above_the_valence_band_eV": [5.263, 5.239, 5.21]}}, "run_times": ["HSE06 relaxation and search for lower states of the perfect supercell, in the DFT code (160 atoms): 24 s on one H200.", "HSE06 relaxation and search for lower states, in the DFT code, 3 runs (160 atoms): 26 to 31 s each on one H100.", "HSE06 relaxations and searches for lower states under strain of the perfect supercell, in the DFT code, 3 runs (160 atoms): 44 to 80 s each on one H200.", "HSE06 relaxations and searches for lower states under strain, in the DFT code, 3 runs (160 atoms): 155 to 242 s each on one H100.", "DD-r²SCAN relaxation and search for lower states of the perfect supercell, in the DFT code (160 atoms): 47 s on one H200.", "DD-r²SCAN relaxation and search for lower states, in the DFT code, 3 runs (160 atoms): 36 to 40 s each on one H100.", "r²SCAN relaxation and search for lower states of the perfect supercell, in the DFT code (160 atoms): 101 s on 8 vCPUs (AMD EPYC).", "r²SCAN relaxation and search for lower states, in the DFT code, 3 runs (160 atoms): 152 to 293 s each on 8 vCPUs (AMD EPYC 9755)."]}